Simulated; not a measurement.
{"subject": "Segregation of Mg to the (10-11)[1-210] symmetric tilt boundary of Ru (hcp)", "series": ["Guests at the (10-11)[1-210] symmetric tilt boundary of Ru (hcp), in which the guest changes", "Mg at the grain boundaries of Ru (hcp), in which the boundary changes", "Mg at the (10-11)[1-210] symmetric tilt boundary of hcp metals, in which the host changes"], "method": "Plane-wave PAW r²SCAN, at a cutoff of 450 eV, with no spin–orbit coupling, zero-point energy or entropy. The periodic cell has 140 sites and one guest for every 0.66 nm² of the boundary, 8.3 Å from its images. Its size is fixed, and its second boundary, whose atoms are held, is 14.4 Å away. The learned potential PET-MAD proposed forms at the boundary from 19 starts. r²SCAN relaxed 4 of those forms, mostly the likeliest to be lowest. The perfect crystal, in a cell of 96 sites, was searched likewise. The starts had the guest both on sites and in holes, and an atom that it replaces goes to the perfect crystal. A guest beside a vacancy wasn't tried, and a large one may lie lower there. Relaxations ran to 0.015 eV/Å, looser than the program's default, on 6 k-points with a Gaussian smearing of 0.25 eV. Each energy is a single point on 29 k-points, at a smearing of 0.15 eV, with a search for lower electronic states, extrapolated to no smearing. In those the program solves a few k-points and interpolates to the rest, which isn't its default, and the search's trials take a coarser mesh. The other cells' meshes are about as dense. The other methods are such single points on r²SCAN's lowest structures, scaled to their own volume of Ru: PBEsol (360 eV, lengths × 0.9954) and RPBE (360 eV, lengths × 1.0116). Neighbours are an element's atoms up to 1.25 times as far as its nearest. A segregation energy is a form's energy less that of the guest's lowest form in the perfect crystal, so a negative one means that the boundary binds it. Whether the guest would dissolve or precipitate isn't tested.", "known_errors": "In our tests on 14 cases in metals, twice the area moved the lowest segregation energy by 0.04 eV on average (6% of the mean size, and at most 0.20 eV), and the change in the work of separation by 0.05 eV on average (5% of the mean size, and at most 0.39 eV). Harder searches on other potentials found a form over 0.05 eV lower, in the bulk or at the boundary, in none of 40 random cases, and on the faces in 1 of 40.", "lab_check": "This sort missed its lab check, of segregation energies in metals. Differences between guests' enthalpies in one metal were off by 0.43 eV, or 139% of their measured size. The median of three of our higher-energy boundaries stood for a polycrystal. Ours is the lowest site's energy at 0 K, while a measurement is made hot, and averages over many sites.", "clean_boundary": {"method": "r²SCAN", "crystal": "hcp", "disorientation_deg": 57.59, "energy_J_m2": 0.591, "excess_volume_A": 0.06, "work_of_separation_J_m2": 5.73, "roomiest_hole_radius_A": 1.89, "roomiest_hole_radius_in_the_bulk_A": 1.89, "repeat_in_coincidence_cells": 1, "found_by": "A search of 1,969 trials on interatomic potentials, ranked by the learned PET-MAD, varied the grains' slide, the boundary's number of atoms and its repeat, at the crystal's composition. r²SCAN relaxed the lowest candidates, and this is the lowest of those that ended soundly, or the simplest that ties with it."}, "in_the_perfect_crystal": [{"form": "in place of Ru", "r²SCAN": {"site_without_the_guest": {"neighbours": "12 Ru at a mean 2.67 Å", "Voronoi_volume_A3": 13.5}, "guest_to_neighbours_A": {"Ru": [2.69, 2.69, 2.69, 2.69, 2.69, 2.69, 2.74, 2.74, 2.74, 2.74, 2.74, 2.74]}, "guest_Voronoi_volume_A3": 14.1, "largest_move_of_the_host_A": 0.05, "guest_Bader_charge_e": 1.6}}], "at_the_boundary": [{"form": "in place of Ru, on the plane (the roomiest site)", "such_places_per_nm2": 7.6, "r²SCAN": {"site_without_the_guest": {"neighbours": "13 Ru at a mean 2.75 Å", "Voronoi_volume_A3": 14.1}, "guest_to_neighbours_A": {"Ru": [2.65, 2.65, 2.65, 2.75, 2.75, 2.79, 2.79, 2.79, 2.79, 2.92, 2.92, 2.92, 2.92]}, "guest_Voronoi_volume_A3": 14.8, "largest_move_of_the_host_A": 0.07, "guest_Bader_charge_e": 1.6}}, {"form": "in place of Ru, on the plane (the tightest site)", "such_places_per_nm2": 7.6, "r²SCAN": {"site_without_the_guest": {"neighbours": "11 Ru at a mean 2.61 Å", "Voronoi_volume_A3": 13.0}, "guest_to_neighbours_A": {"Ru": [2.58, 2.58, 2.65, 2.65, 2.65, 2.65, 2.65, 2.67, 2.68, 2.72, 2.72]}, "guest_Voronoi_volume_A3": 13.6, "largest_move_of_the_host_A": 0.09, "guest_Bader_charge_e": 1.58}}, {"form": "in place of Ru, 2.3 Å from the plane", "such_places_per_nm2": 15.21, "r²SCAN": {"site_without_the_guest": {"neighbours": "12 Ru at a mean 2.69 Å", "Voronoi_volume_A3": 13.7}, "guest_to_neighbours_A": {"Ru": [2.55, 2.65, 2.68, 2.68, 2.74, 2.74, 2.76, 2.76, 2.77, 2.77, 2.91, 2.91]}, "guest_Voronoi_volume_A3": 14.5, "largest_move_of_the_host_A": 0.09, "guest_Bader_charge_e": 1.59}}, {"form": "in place of Ru, 1.9 Å from the plane", "such_places_per_nm2": 15.21, "r²SCAN": {"site_without_the_guest": {"neighbours": "12 Ru at a mean 2.68 Å", "Voronoi_volume_A3": 13.6}, "guest_to_neighbours_A": {"Ru": [2.61, 2.66, 2.66, 2.7, 2.7, 2.73, 2.75, 2.75, 2.77, 2.77, 2.78, 2.78]}, "guest_Voronoi_volume_A3": 14.3, "largest_move_of_the_host_A": 0.11, "guest_Bader_charge_e": 1.59}}], "cohesion": {"method": "The cell is parted at the weakest cut that was found for the clean boundary (others may be as weak) by 13 Å of vacuum, with a dipole correction, and relaxed. The change in the work of separation is the guest's energy on the faces less that in its lowest form at the boundary (Rice and Wang's measure), so a positive one strengthens it and a negative one embrittles it. This is ideal brittle parting, with no plasticity, and it matters only as far as the guest gathers there. r²SCAN relaxed 3 of the potential's forms on the faces.", "lab_check": "This sort passed its lab check, of the sign of a guest's effect on cohesion in metals. Most of those measurements are loose, and the size of the change is unchecked.", "with_the_guest_in_its_lowest_form_on_or_just_under_either_face": {"form": "added, 1.7 Å beyond the outermost plane of a face", "r²SCAN": {"guest_to_neighbours_A": {"Ru": [2.66, 2.66, 2.76, 2.76]}, "largest_move_of_the_host_A": 0.04, "guest_Bader_charge_e": 1.29, "change_in_work_function_eV": -1.01, "segregation_energy_eV": -1.88}, "change_in_work_of_separation_eV_per_guest": {"r²SCAN": -1.57, "PBEsol": -1.78, "RPBE": -1.35}, "at_this_coverage": {"r²SCAN": {"J_m2": -0.38, "percent_of_the_clean_work": -6.7}}, "agreement": "The methods agree on the sign. In r²SCAN, PBEsol and RPBE it lowers the work of separation of the boundary. They span 0.43 eV, or 24% of the largest."}, "with_the_guest_left_where_that_cut_finds_it": {"form": "in place of Ru, 0.3 Å beyond the outermost plane of a face", "r²SCAN": {"site_without_the_guest": {"neighbours": "9 Ru at a mean 2.65 Å"}, "guest_off_that_site_A": 0.63, "guest_to_neighbours_A": {"Ru": [2.65, 2.73, 2.73, 2.8, 2.8, 2.96, 2.96, 3.19, 3.19]}, "largest_move_of_the_host_A": 0.13, "guest_Bader_charge_e": 1.5, "change_in_work_function_eV": -0.19, "segregation_energy_eV": -1.52}, "change_in_work_of_separation_eV_per_guest": {"r²SCAN": -1.21, "PBEsol": -1.33, "RPBE": -1.09}, "at_this_coverage": {"r²SCAN": {"J_m2": -0.29, "percent_of_the_clean_work": -5.1}}, "agreement": "The methods agree on the sign. In r²SCAN, PBEsol and RPBE it lowers the work of this parting, which isn't the easiest. They span 0.24 eV, or 18% of the largest."}}, "structure": {"about": "The lowest form at the boundary, relaxed in r²SCAN, in Å, from the guest outwards. The boundary is normal to z.", "cell": [[6.76, -4.863, 0.0], [6.76, 4.863, 0.0], [0.0, 0.0, 28.861]], "atoms": "Mg 0.00 0.00 0.00; Ru 1.34 -2.28 0.00; Ru -1.34 -2.28 0.00; Ru 0.00 2.65 0.00; Ru -2.75 -0.04 0.00; Ru 2.75 -0.04 0.00; Ru 1.36 1.46 -1.94; Ru 1.36 1.46 1.94; Ru -1.36 1.46 -1.94; Ru -1.36 1.46 1.94; Ru -1.36 -1.17 -2.30; Ru -1.36 -1.17 2.30; Ru 1.36 -1.17 -2.30; Ru 1.36 -1.17 2.30; Ru -2.68 2.57 0.00; Ru 2.68 2.58 0.00; Ru 0.00 -3.44 -1.89; Ru 0.00 -3.44 1.89; Ru 0.00 0.33 -3.98; Ru 0.00 0.33 3.98; Ru 0.00 3.70 -2.29; Ru 0.00 3.70 2.29; Ru 4.05 1.41 1.88; Ru 4.05 1.41 -1.88; Ru -4.05 1.41 1.88; Ru -4.05 1.41 -1.88; Ru -4.05 -1.15 -2.27; Ru -4.05 -1.15 2.27; Ru 4.05 -1.15 2.27; Ru 4.05 -1.15 -2.27; Ru -2.71 0.33 -3.99; Ru -2.71 0.33 3.99; Ru 2.71 0.33 -3.99; Ru 2.71 0.33 3.99; Ru 0.00 -2.29 -4.30; Ru 0.00 -2.29 4.30; Ru -1.35 2.58 -4.32; Ru -1.35 2.58 4.32; Ru 1.35 2.58 4.32; Ru 1.35 2.58 -4.32; Ru -5.38 -0.02 0.00; Ru 5.38 -0.02 0.00; Ru -2.70 -2.28 -4.30; Ru -2.70 -2.28 4.30; Ru 2.70 -2.28 4.30; Ru 2.70 -2.28 -4.30; Ru -1.35 -0.79 -6.03; Ru 1.35 -0.79 -6.03; Ru -1.35 -0.79 6.03; Ru 1.35 -0.79 6.03; Ru 0.00 1.44 -6.36; Ru 0.00 1.44 6.36; Ru 5.40 0.33 -3.99; Ru -5.40 0.33 -3.99; Ru 5.40 0.33 3.99; Ru -5.40 0.33 3.99; Ru -2.70 1.45 -6.37; Ru -2.70 1.45 6.37; Ru 2.71 1.45 -6.37; Ru 2.71 1.45 6.37; Ru 0.00 4.06 6.02; Ru 0.00 4.06 -6.02; Ru -4.05 -0.79 -6.03; Ru -4.05 -0.80 6.03; Ru 4.05 -0.80 6.03; Ru 4.06 -0.79 -6.03; Ru -1.35 -3.41 -6.37; Ru 1.36 -3.41 -6.37; Ru -1.35 -3.41 6.37; Ru 1.36 -3.41 6.37; Ru 0.00 -1.92 8.07; Ru 0.00 -1.92 -8.07; Ru -1.35 0.32 -8.42; Ru -1.35 0.32 8.42; Ru 1.35 0.32 -8.42; Ru 1.35 0.32 8.42; Ru -1.35 2.94 -8.07; Ru 1.35 2.94 -8.07; Ru 1.35 2.94 8.07; Ru -1.35 2.94 8.07; Ru -2.70 -1.92 -8.07; Ru -2.70 -1.92 8.07; Ru 2.71 -1.92 -8.07; Ru 2.71 -1.92 8.07; Ru -4.06 0.32 -8.42; Ru -4.06 0.32 8.42; Ru 4.06 0.32 -8.42; Ru 4.06 0.32 8.42; Ru 0.00 -4.54 -8.42; Ru 0.00 -4.54 8.42; Ru 0.00 1.81 -10.14; Ru 0.00 1.81 10.14; Ru 0.00 -0.81 -10.46; Ru 0.00 -0.81 10.46; Ru -2.70 1.81 -10.14; Ru -2.70 1.81 10.14; Ru 2.71 1.81 -10.14; Ru 2.71 1.81 10.14; Ru -1.35 -3.05 -10.14; Ru 1.35 -3.05 -10.14; Ru -1.35 -3.05 10.14; Ru 1.35 -3.05 10.14; Ru -2.70 -0.81 -10.46; Ru -2.70 -0.81 10.46; Ru 2.71 -0.81 -10.46; Ru 2.71 -0.81 10.46; Ru -5.41 -0.81 -10.46; Ru -5.41 -0.81 10.46; Ru 5.41 -0.81 -10.46; Ru 5.41 -0.81 10.46; Ru -1.35 0.68 -12.16; Ru 1.35 0.68 -12.16; Ru -1.35 0.68 12.16; Ru 1.35 0.68 12.16; Ru -1.35 -1.89 -12.55; Ru 1.36 -1.89 -12.55; Ru -1.35 -1.89 12.55; Ru 1.36 -1.89 12.55; Ru -4.05 0.68 -12.16; Ru -4.05 0.68 12.16; Ru 4.06 0.68 -12.16; Ru 4.06 0.68 12.16; Ru 0.00 -4.18 -12.15; Ru 0.00 -4.18 12.16; Ru 0.00 2.97 -12.55; Ru 0.00 2.97 12.55; Ru -4.05 -1.89 -12.55; Ru -4.05 -1.89 12.55; Ru 4.06 -1.89 -12.55; Ru 4.06 -1.89 12.55; Ru 0.00 -0.47 -14.43; Ru -1.35 1.77 -14.43; Ru 1.36 1.77 -14.43; Ru -2.70 -0.47 -14.43; Ru 2.71 -0.47 -14.43; Ru 0.00 -3.09 -14.43; Ru -4.05 1.77 -14.43; Ru 4.06 1.77 -14.43; Ru -5.41 -0.47 -14.43; Ru 5.41 -0.47 -14.43"}, "run_times": ["relaxations with the learned potential PET-MAD, which propose the guest's sites, 3 runs (96 to 140 atoms): 184 to 405 s each on 16 vCPUs (AMD EPYC).", "r²SCAN relaxation, 10 runs (96 to 140 atoms): 79 to 653 s each on 8 vCPUs (AMD EPYC, Intel Xeon).", "r²SCAN single point, with a search for lower electronic states, in the DFT code, 2 runs (96 atoms): 659 to 940 s each on 8 vCPUs (AMD EPYC).", "PBEsol stresses of the perfect crystal, for its lattice, in the DFT code (2 atoms): 13 s on 16 vCPUs (AMD EPYC).", "PBEsol single point, with a search for lower electronic states, in the DFT code, 2 runs (96 atoms): 295 to 524 s each on 8 vCPUs (AMD EPYC).", "RPBE stresses of the perfect crystal, for its lattice, in the DFT code (2 atoms): 13 s on 16 vCPUs (AMD EPYC).", "RPBE single point, with a search for lower electronic states, in the DFT code, 2 runs (96 atoms): 255 to 460 s each on 8 vCPUs (AMD EPYC).", "r²SCAN single point, with a search for lower electronic states, in the DFT code (140 atoms): 46 s on one H100.", "r²SCAN single point, with a search for lower electronic states, in the DFT code, 8 runs (140 to 141 atoms): 45 to 89 s each on one H200.", "PBEsol single point, with a search for lower electronic states, in the DFT code (140 atoms): 739 s on 16 vCPUs (AMD EPYC).", "PBEsol single point, with a search for lower electronic states, in the DFT code, 3 runs (140 to 141 atoms): 20 to 44 s each on one H200.", "RPBE single point, with a search for lower electronic states, in the DFT code (140 atoms): 633 s on 16 vCPUs (AMD EPYC).", "RPBE single point, with a search for lower electronic states, in the DFT code, 4 runs (140 to 141 atoms): 31 to 41 s each on one H200.", "r²SCAN relaxation, 2 runs (140 atoms): 17 to 18 s each on one H100.", "r²SCAN relaxation, 3 runs (140 to 141 atoms): 15 to 16 s each on one H200.", "PBEsol single point, with a search for lower electronic states, in the DFT code (140 atoms): 37 s on one H100."]}